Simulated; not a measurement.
{"material": "Cmce LaOS(110) on Immm Sr₂PdO₃(001)", "family": "junctions of semiconductors and insulators", "design": {"substrate": "Sr2PdO3", "film": "LaOS", "fit": 1}, "method": "One abrupt interface between two stoichiometric slabs in vacuum, at 0 K, with the film strained to the substrate. Indices are on the axes of each space group's standard setting. Each crystal was relaxed beforehand in r²SCAN+rVV10 in VASP. The learned potential PET-MAD ranked its faces and endings, and with D3 chose the arrangement, and but for magnetic metals and some other magnets set the film's thinning and inner displacements and each slab's far face, which DFT holds as they are. r²SCAN+rVV10 in our DFT code (PAW, 480 eV, dipole correction) relaxed up to 6 Å on each side of the interface, and the same atoms of each slab alone, for up to three pairs of endings. The values are those of the pair with the highest work of separation less the cost of its two cuts, which is the potential's less what the bare slabs gain in DFT. Band edges are those of the unstrained bulk crystals in HSE06, plus any spin–orbit shift from r²SCAN in VASP, lined up by the atoms' potentials in each slab's middle, and followed to the interface along any field there.", "check_against_measurements": {"summary": "The valence offsets were compared with published measurements on 103 pairs, whatever face was measured, and the conduction offsets on 40, many of them derived from measured gaps. They were 0.91 and 0.93 eV off (root mean square). Half of the valence offsets were within 0.38 eV, but 19 missed by over 1 eV, and the worst by 3.9 eV. Sorted afterwards, those with a face that is said to be made neutral by a partly filled plane, or with a warning of a field, did no better than predicting no change, and those with a gap of over 6 eV were about 1.2 eV off. The work and the dipole are unchecked. About a fifth of the library was added after this comparison: most of its magnets, ordered alloys and semimetals, every crystal of over 24 atoms, and those with Pr, Nd or a noble gas.", "properties": {"valence offset": {"bar": "missed, with a mean error in a change of 0.92 eV, against a bar of 0.35 and 1.76 for predicting no change", "least_change_taken_as_resolved": "0.95 eV"}, "conduction offset": {"bar": "missed, with a mean error in a change of 0.70 eV, against a bar of 0.35 and 1.42 for predicting no change", "least_change_taken_as_resolved": "0.95 eV"}}}, "known_limit": "Our DFT code often warns that a k-mesh, which is shifted off Γ, lacks the crystal's symmetry. For 107 bulk crystals with that warning, the HSE06 gaps were within 0.1 eV of VASP's. Its effect on the slabs is untested.", "warnings": ["Nothing tests how far the two crystals would react in time, or whether this interface could be grown. Other faces, endings or oxygen contents can give very different values."], "substrate": {"formula": "Sr2PdO3", "space_group": "Immm", "lattice_lengths_A": [3.518, 3.992, 12.779], "face": "(001)", "cells_in_the_ending": 1, "outer_planes_before_relaxing": "SrO, PdO at 2.0 Å", "on_the_relaxed_bare_face": "each element's outermost atom lies at a depth of 0.0 Å for O, 0.2 Å for Sr and 2.0 Å for Pd", "hse06_gap_eV": 2.03, "r2scan_rvv10_gap_without_spin_orbit_coupling_eV": 0.57, "spin_orbit_coupling_included": true, "bare_ionisation_energy_eV": 3.9, "bare_electron_affinity_eV": 1.87}, "film": {"formula": "LaOS", "space_group": "Cmce", "lattice_lengths_A": [13.189, 5.927, 5.923], "face": "(110)", "cells_in_the_ending": 1, "outer_planes_before_relaxing": "LaS, O₂ at 0.9 Å, LaS at 1.6 Å, LaS at 2.8 Å", "on_the_relaxed_bare_face": "each element's outermost atom lies at a depth of 0.0 Å for S, 0.3 Å for La and 1.0 Å for O", "note": "The lattice lengths are the unstrained crystal's, and the bare levels the strained film's.", "hse06_gap_eV": 2.51, "r2scan_rvv10_gap_without_spin_orbit_coupling_eV": 1.82, "spin_orbit_coupling_included": true, "bare_ionisation_energy_eV": 3.69, "bare_electron_affinity_eV": 1.18}, "fit": "2 cells of LaOS(110) on 6 of Sr₂PdO₃(001), with [1-10] along [100], in 84.3 Å² and 228 atoms; the film is strained by +1.1% and −2.7% in the plane and +0.8% along its normal", "values": {"valence_offset_eV": 0.89, "conduction_offset_eV": 1.37, "work_of_separation_J_per_m2": 0.83, "shortest_distance_across_A": 2.31, "interface_dipole_eV": 0.68, "alignment": "staggered (type II), with the lower conduction edge in Sr₂PdO₃ and the higher valence edge in LaOS"}, "standard_errors": {}, "definitions": {"valence_offset_eV": "The film's valence edge less the substrate's.", "conduction_offset_eV": "The film's conduction edge less the substrate's.", "work_of_separation_J_per_m2": "The energy to part the interface into two relaxed slabs, with the film still strained.", "shortest_distance_across_A": "The shortest distance between an atom of the substrate and one of the film.", "interface_dipole_eV": "How far joining raises the film's levels against the substrate's, from where a common vacuum level puts them."}, "search": ["the learned potential PET-MAD, with D3's dispersion, relaxed 32 placings, and has a work of separation of 0.90 J/m² for this one", "Sr₂PdO₃ ends, before relaxing and in one cell of its face, in SrO, PdO at 2.0 Å", "LaOS ends, before relaxing and in one cell of its face, in LaS, O₂ at 0.9 Å, LaS at 1.6 Å, LaS at 2.8 Å"], "other_endings": [], "bonding": "shortest distance across 2.31 Å (La–O, the film's atom first); contacts within 1.17 times their covalent radii and 0.7 Å of both atoms' shortest: La–O 2.4 per nm² at 2.31–2.32 Å, O–Sr 2.4 per nm² at 2.79–3.04 Å, S–Sr 3.6 per nm² at 2.86–3.18 Å", "structure": {"cell_A": [[7.037, 0.0, 0.0], [0.0, 11.977, 0.0], [0.0, 0.0, 57.6]], "symbols": "O Sr Pd O Sr O O Sr Pd O Sr O O Sr Pd O Sr O O Sr Pd O Sr O O Sr Pd O Sr O O Sr Pd O Sr O O Sr Pd O Sr O O Sr Pd O Sr O O Sr Pd O Sr O O Sr Pd O Sr O O Sr Pd O Sr O O Sr Pd O Sr O O Sr Pd O Sr O O Sr Pd O Sr O O Sr Pd O Sr O O Sr Pd O Sr O O Sr Pd O Sr O O Sr Pd O Sr O O Sr Pd O Sr O O Sr Pd O Sr O O Sr Pd O Sr O O Sr Pd O Sr O O Sr Pd O Sr O O Sr Pd O Sr O La S O O S La La S O O S La La S O O S La La S O O S La La S O O S La La S O O S La La S O O S La La S O O S La La S O O S La La S O O S La La S O O S La La S O O S La La S O O S La La S O O S La", "substrate_atoms": 144, "positions_from_the_learned_potential_A": [[1.76, 2.0, 7.11], [3.52, 11.98, 7.25], [1.76, 1.99, 9.15], [1.75, 3.99, 9.07], [7.03, 3.99, 11.02], [1.76, 1.99, 11.2], [0.0, 3.99, 13.48], [1.76, 2.0, 13.65], [0.0, 3.99, 15.53], [0.0, 2.0, 15.53], [1.76, 2.0, 17.41], [0.0, 3.99, 17.58], [1.76, 2.0, 19.87], [3.52, 0.0, 20.04], [1.76, 2.0, 21.92], [1.76, 3.99, 21.92], [0.0, 3.99, 23.8], [1.76, 2.0, 23.97], [0.02, 0.08, 26.27], [1.79, 2.0, 26.46], [7.01, 11.97, 28.34], [0.22, 1.98, 28.53], [1.93, 2.07, 30.17], [3.53, 11.76, 30.49], [1.76, 5.99, 7.11], [3.52, 3.99, 7.25], [1.76, 5.99, 9.15], [1.75, 7.98, 9.07], [7.03, 7.98, 11.02], [1.76, 5.99, 11.2], [0.0, 7.98, 13.48], [1.76, 5.99, 13.65], [0.0, 7.98, 15.53], [0.0, 5.99, 15.53], [1.76, 5.99, 17.41], [0.0, 7.98, 17.58], [1.76, 5.99, 19.87], [3.52, 3.99, 20.04], [1.76, 5.99, 21.92], [1.76, 7.98, 21.92], [0.0, 7.98, 23.8], [1.76, 5.99, 23.97], [0.0, 3.95, 26.3], [1.66, 5.97, 26.39], [7.02, 3.98, 28.38], [6.78, 5.98, 28.34], [1.66, 6.15, 30.0], [3.52, 4.21, 30.5], [1.76, 9.98, 7.11], [3.52, 7.98, 7.25], [1.76, 9.98, 9.15], [1.75, 11.98, 9.07], [7.03, 11.98, 11.02], [1.76, 9.98, 11.2], [0.0, 11.98, 13.48], [1.76, 9.98, 13.65], [0.0, 11.98, 15.53], [0.0, 9.98, 15.53], [1.76, 9.98, 17.41], [0.0, 11.98, 17.58], [1.76, 9.98, 19.87], [3.52, 7.98, 20.04], [1.76, 9.98, 21.92], [1.76, 11.98, 21.92], [0.0, 11.98, 23.8], [1.76, 9.98, 23.97], [7.0, 7.94, 26.17], [1.79, 10.0, 26.39], [6.94, 7.98, 28.18], [0.05, 9.97, 28.13], [1.68, 9.82, 29.99], [3.52, 8.0, 30.26], [5.28, 2.0, 7.11], [7.03, 11.98, 7.25], [5.28, 1.99, 9.15], [5.27, 3.99, 9.07], [3.52, 3.99, 11.02], [5.28, 1.99, 11.2], [3.52, 3.99, 13.48], [5.28, 2.0, 13.65], [3.52, 3.99, 15.53], [3.52, 2.0, 15.53], [5.28, 2.0, 17.41], [3.52, 3.99, 17.58], [5.28, 2.0, 19.87], [7.04, 0.0, 20.04], [5.28, 2.0, 21.92], [5.28, 3.99, 21.92], [3.52, 3.99, 23.8], [5.28, 2.0, 23.97], [3.57, 0.12, 26.36], [5.34, 2.0, 26.52], [3.63, 0.03, 28.42], [3.94, 2.01, 28.74], [5.61, 1.95, 30.69], [7.03, 11.77, 30.36], [5.28, 5.99, 7.11], [7.03, 3.99, 7.25], [5.28, 5.99, 9.15], [5.27, 7.98, 9.07], [3.52, 7.98, 11.02], [5.28, 5.99, 11.2], [3.52, 7.98, 13.48], [5.28, 5.99, 13.65], [3.52, 7.98, 15.53], [3.52, 5.99, 15.53], [5.28, 5.99, 17.41], [3.52, 7.98, 17.58], [5.28, 5.99, 19.87], [7.04, 3.99, 20.04], [5.28, 5.99, 21.92], [5.28, 7.98, 21.92], [3.52, 7.98, 23.8], [5.28, 5.99, 23.97], [3.56, 3.88, 26.36], [5.19, 5.96, 26.42], [3.62, 4.0, 28.42], [3.32, 5.98, 28.18], [5.34, 6.21, 30.41], [0.1, 4.06, 30.43], [5.28, 9.98, 7.11], [7.03, 7.98, 7.25], [5.28, 9.98, 9.15], [5.27, 11.98, 9.07], [3.52, 11.98, 11.02], [5.28, 9.98, 11.2], [3.52, 11.98, 13.48], [5.28, 9.98, 13.65], [3.52, 11.98, 15.53], [3.52, 9.98, 15.53], [5.28, 9.98, 17.41], [3.52, 11.98, 17.58], [5.28, 9.98, 19.87], [7.04, 7.98, 20.04], [5.28, 9.98, 21.92], [5.28, 11.98, 21.92], [3.52, 11.98, 23.8], [5.28, 9.98, 23.97], [3.52, 7.99, 26.21], [5.27, 10.0, 26.39], [3.57, 7.98, 28.25], [3.49, 10.0, 28.22], [5.32, 9.85, 30.2], [6.99, 8.05, 30.18], [6.47, 10.86, 50.2], [1.52, 2.71, 50.49], [5.0, 3.47, 49.53], [4.93, 0.23, 49.46], [1.16, 1.21, 49.04], [3.25, 10.8, 48.7], [5.33, 1.85, 47.85], [0.49, 4.14, 47.56], [3.7, 3.35, 46.93], [3.67, 0.35, 46.86], [6.95, 11.63, 46.21], [2.07, 1.86, 46.0], [4.18, 10.84, 45.08], [6.31, 2.62, 44.86], [2.55, 3.36, 44.21], [2.52, 0.37, 44.15], [5.8, 1.12, 43.5], [0.9, 10.85, 43.29], [3.0, 1.85, 42.35], [5.19, 4.1, 42.11], [1.37, 3.36, 41.49], [1.34, 0.36, 41.43], [4.56, 11.61, 40.8], [6.75, 1.88, 40.56], [1.81, 10.84, 39.63], [3.95, 2.62, 39.41], [0.19, 3.36, 38.76], [0.16, 0.37, 38.7], [3.43, 1.12, 38.05], [5.57, 10.85, 37.84], [0.67, 1.86, 36.95], [2.83, 4.13, 36.78], [6.09, 3.38, 36.09], [6.05, 0.37, 36.03], [2.22, 11.59, 35.45], [4.45, 1.89, 35.18], [6.51, 10.91, 34.21], [1.6, 2.53, 34.09], [4.92, 3.34, 33.42], [4.84, 0.42, 33.42], [0.91, 1.12, 32.67], [3.26, 11.13, 32.69], [6.47, 4.87, 50.2], [1.52, 8.7, 50.49], [5.0, 9.46, 49.53], [4.93, 6.22, 49.46], [1.16, 7.2, 49.04], [3.25, 4.81, 48.7], [5.33, 7.84, 47.85], [0.49, 10.13, 47.56], [3.7, 9.34, 46.93], [3.67, 6.33, 46.86], [6.95, 5.64, 46.21], [2.07, 7.85, 46.0], [4.18, 4.86, 45.08], [6.31, 8.61, 44.86], [2.55, 9.35, 44.21], [2.52, 6.36, 44.15], [5.8, 7.11, 43.5], [0.9, 4.86, 43.29], [3.0, 7.84, 42.35], [5.19, 10.09, 42.11], [1.37, 9.35, 41.49], [1.34, 6.35, 41.43], [4.56, 5.63, 40.8], [6.75, 7.87, 40.56], [1.81, 4.86, 39.63], [3.95, 8.61, 39.41], [0.19, 9.35, 38.76], [0.16, 6.36, 38.7], [3.43, 7.11, 38.05], [5.57, 4.86, 37.84], [0.62, 7.85, 36.87], [2.84, 10.02, 36.71], [6.05, 9.35, 35.97], [6.01, 6.36, 35.91], [2.24, 5.6, 35.38], [4.48, 7.87, 34.77], [6.53, 4.83, 34.21], [1.63, 8.67, 33.79], [4.91, 9.58, 33.16], [4.84, 6.17, 33.14], [1.15, 6.89, 32.79], [3.25, 4.63, 32.73]], "relaxed_positions_A": [[1.76, 2.0, 7.11], [3.52, 11.98, 7.25], [1.76, 1.99, 9.15], [1.75, 3.99, 9.07], [7.03, 3.99, 11.02], [1.76, 1.99, 11.2], [0.0, 3.99, 13.48], [1.76, 2.0, 13.65], [0.0, 3.99, 15.53], [0.0, 2.0, 15.53], [1.76, 2.0, 17.41], [0.0, 3.99, 17.58], [1.76, 2.0, 19.87], [3.52, 0.0, 20.04], [1.76, 2.0, 21.92], [1.76, 3.99, 21.92], [0.0, 3.99, 23.8], [1.76, 2.0, 23.97], [0.02, 0.06, 26.25], [1.8, 2.0, 26.44], [7.02, 11.98, 28.32], [0.28, 1.99, 28.44], [1.92, 2.05, 30.14], [3.52, 11.77, 30.48], [1.76, 5.99, 7.11], [3.52, 3.99, 7.25], [1.76, 5.99, 9.15], [1.75, 7.98, 9.07], [7.03, 7.98, 11.02], [1.76, 5.99, 11.2], [0.0, 7.98, 13.48], [1.76, 5.99, 13.65], [0.0, 7.98, 15.53], [0.0, 5.99, 15.53], [1.76, 5.99, 17.41], [0.0, 7.98, 17.58], [1.76, 5.99, 19.87], [3.52, 3.99, 20.04], [1.76, 5.99, 21.92], [1.76, 7.98, 21.92], [0.0, 7.98, 23.8], [1.76, 5.99, 23.97], [0.01, 3.96, 26.28], [1.67, 5.97, 26.39], [7.03, 3.98, 28.36], [6.78, 5.98, 28.35], [1.67, 6.13, 30.0], [3.52, 4.18, 30.49], [1.76, 9.98, 7.11], [3.52, 7.98, 7.25], [1.76, 9.98, 9.15], [1.75, 11.98, 9.07], [7.03, 11.98, 11.02], [1.76, 9.98, 11.2], [0.0, 11.98, 13.48], [1.76, 9.98, 13.65], [0.0, 11.98, 15.53], [0.0, 9.98, 15.53], [1.76, 9.98, 17.41], [0.0, 11.98, 17.58], [1.76, 9.98, 19.87], [3.52, 7.98, 20.04], [1.76, 9.98, 21.92], [1.76, 11.98, 21.92], [0.0, 11.98, 23.8], [1.76, 9.98, 23.97], [7.01, 7.94, 26.16], [1.74, 10.0, 26.39], [6.97, 7.97, 28.19], [-0.04, 9.98, 28.18], [1.67, 9.84, 30.01], [3.52, 8.0, 30.26], [5.28, 2.0, 7.11], [7.03, 11.98, 7.25], [5.28, 1.99, 9.15], [5.27, 3.99, 9.07], [3.52, 3.99, 11.02], [5.28, 1.99, 11.2], [3.52, 3.99, 13.48], [5.28, 2.0, 13.65], [3.52, 3.99, 15.53], [3.52, 2.0, 15.53], [5.28, 2.0, 17.41], [3.52, 3.99, 17.58], [5.28, 2.0, 19.87], [7.04, 0.0, 20.04], [5.28, 2.0, 21.92], [5.28, 3.99, 21.92], [3.52, 3.99, 23.8], [5.28, 2.0, 23.97], [3.57, 0.11, 26.35], [5.35, 2.0, 26.51], [3.61, 0.03, 28.41], [3.98, 2.0, 28.73], [5.59, 1.96, 30.77], [7.02, 11.83, 30.34], [5.28, 5.99, 7.11], [7.03, 3.99, 7.25], [5.28, 5.99, 9.15], [5.27, 7.98, 9.07], [3.52, 7.98, 11.02], [5.28, 5.99, 11.2], [3.52, 7.98, 13.48], [5.28, 5.99, 13.65], [3.52, 7.98, 15.53], [3.52, 5.99, 15.53], [5.28, 5.99, 17.41], [3.52, 7.98, 17.58], [5.28, 5.99, 19.87], [7.04, 3.99, 20.04], [5.28, 5.99, 21.92], [5.28, 7.98, 21.92], [3.52, 7.98, 23.8], [5.28, 5.99, 23.97], [3.57, 3.88, 26.35], [5.2, 5.96, 26.42], [3.62, 3.99, 28.41], [3.34, 5.98, 28.18], [5.34, 6.19, 30.43], [0.08, 4.04, 30.41], [5.28, 9.98, 7.11], [7.03, 7.98, 7.25], [5.28, 9.98, 9.15], [5.27, 11.98, 9.07], [3.52, 11.98, 11.02], [5.28, 9.98, 11.2], [3.52, 11.98, 13.48], [5.28, 9.98, 13.65], [3.52, 11.98, 15.53], [3.52, 9.98, 15.53], [5.28, 9.98, 17.41], [3.52, 11.98, 17.58], [5.28, 9.98, 19.87], [7.04, 7.98, 20.04], [5.28, 9.98, 21.92], [5.28, 11.98, 21.92], [3.52, 11.98, 23.8], [5.28, 9.98, 23.97], [3.51, 7.99, 26.2], [5.25, 10.0, 26.39], [3.56, 7.98, 28.25], [3.44, 10.0, 28.23], [5.32, 9.85, 30.18], [7.0, 8.04, 30.19], [6.47, 10.86, 50.26], [1.52, 2.71, 50.54], [5.01, 3.47, 49.59], [4.94, 0.23, 49.52], [1.17, 1.21, 49.1], [3.25, 10.8, 48.75], [5.34, 1.85, 47.91], [0.5, 4.14, 47.62], [3.71, 3.35, 46.98], [3.67, 0.34, 46.91], [6.95, 11.62, 46.26], [2.07, 1.86, 46.05], [4.18, 10.84, 45.13], [6.32, 2.61, 44.92], [2.56, 3.35, 44.27], [2.53, 0.37, 44.21], [5.8, 1.11, 43.55], [0.9, 10.85, 43.34], [3.0, 1.85, 42.41], [5.19, 4.1, 42.17], [1.38, 3.36, 41.54], [1.34, 0.36, 41.48], [4.56, 11.61, 40.86], [6.75, 1.87, 40.62], [1.82, 10.84, 39.68], [3.95, 2.61, 39.47], [0.19, 3.35, 38.82], [0.16, 0.37, 38.76], [3.44, 1.11, 38.1], [5.57, 10.85, 37.89], [0.67, 1.86, 37.01], [2.82, 4.14, 36.8], [6.08, 3.38, 36.13], [6.05, 0.36, 36.08], [2.25, 11.58, 35.47], [4.46, 1.89, 35.21], [6.51, 10.92, 34.26], [1.59, 2.53, 34.13], [4.94, 3.32, 33.41], [4.86, 0.43, 33.42], [0.96, 1.14, 32.68], [3.3, 11.13, 32.7], [6.47, 4.87, 50.26], [1.52, 8.69, 50.54], [5.01, 9.46, 49.59], [4.94, 6.22, 49.52], [1.17, 7.2, 49.1], [3.25, 4.81, 48.75], [5.34, 7.84, 47.91], [0.5, 10.13, 47.62], [3.71, 9.34, 46.98], [3.67, 6.33, 46.91], [6.95, 5.64, 46.26], [2.07, 7.85, 46.05], [4.18, 4.85, 45.13], [6.32, 8.6, 44.92], [2.56, 9.34, 44.27], [2.53, 6.36, 44.21], [5.8, 7.1, 43.55], [0.9, 4.86, 43.34], [3.0, 7.84, 42.41], [5.19, 10.09, 42.17], [1.38, 9.35, 41.54], [1.34, 6.35, 41.48], [4.56, 5.62, 40.86], [6.75, 7.86, 40.62], [1.82, 4.85, 39.68], [3.95, 8.6, 39.47], [0.19, 9.34, 38.82], [0.16, 6.36, 38.76], [3.44, 7.1, 38.1], [5.57, 4.86, 37.89], [0.62, 7.85, 36.93], [2.84, 10.01, 36.71], [6.06, 9.35, 36.02], [6.01, 6.36, 35.94], [2.25, 5.6, 35.4], [4.48, 7.87, 34.81], [6.52, 4.83, 34.25], [1.59, 8.69, 33.71], [4.93, 9.58, 33.21], [4.84, 6.16, 33.17], [1.17, 6.86, 32.8], [3.25, 4.61, 32.75]], "largest_force_eV_per_A": 0.023}, "run_times": ["structure search with the learned potential PET-MAD and D3 (228 atoms): 524 s on 16 vCPUs (AMD EPYC).", "r²SCAN+rVV10 potentials and edges of a bulk crystal in our DFT code, 2 runs (6 to 12 atoms): 5 to 8 s each on 16 vCPUs (AMD EPYC).", "HSE06 band edges of a bulk crystal in our DFT code, 2 runs (6 to 12 atoms): 12 s each on 16 vCPUs (AMD EPYC).", "r²SCAN+rVV10 relaxation of a slab in our DFT code, 3 runs (84 to 228 atoms): 37 to 884 s each on 16 vCPUs (AMD EPYC, Intel Xeon).", "r²SCAN+rVV10 single point of a slab in our DFT code, 3 runs (84 to 228 atoms): 46 to 420 s each on 16 vCPUs (Intel Xeon)."]}